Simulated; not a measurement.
{"series": "Ag clusters on bare InP(110)", "what_changes": "the number of atoms", "about": "These values are gathered from the members' own records, and the series may have further members that aren't given here. A pair of members is compared in the methods that have both. The methods disagree on it if two put it in opposite orders, each by more than any stated margin, and it's otherwise too close to tell if one is within that margin. Signs are counted likewise. A percentage is null where the mean size is within the margin. Agreement between methods doesn't show that they're right.", "quantities": [{"quantity": "binding of the last atom, against a lone adatom, in eV", "methods_and_checks": ["Slab DFT in our DFT code, on the lowest flat and heaped clusters that a search with learned potentials and DFT found. Each semilocal method relaxed those, and any hybrid's or VASP's values are single points. A positive binding is a gain. One that breaks or much stretches a bond of the slab counts as reacted, and is used only where no other was found, or where most clusters react. A cluster is heaped if an atom sits on top of others, or stands over 1.2 Å above one and clearly further from the slab, so an upright one counts. Any other is called flat, and can be tilted, puckered or even three-dimensional. Either may be a saddle. This method missed our own marks against measurements. In r²SCAN+rVV10, dimers' binding on metals had a median error of 47% (0.09 eV; always guessing the measured median gives 34%), too strong in 6 of 14, with the right sign in 10 of 11 changes over 0.1 eV. Lone atoms' binding, nearly all on metals, had a median error of 26% (0.53 eV; always guessing the measured median gives 15%), too strong in 21 of 26, with the right sign in 48 of 62 changes over 0.1 eV. Whether the flat cluster of six is the lower gave the observed wetting in 50 of 59 pairs, and wrongly said 'wets' in 9 and 'does not wet' in 0, while guessing that metals alone are wetted gets 50. No nitride, silica or passivated face was among these. The search can miss a form's lowest cluster, and the slab, its mesh or a sheet's cell can be too small. A search of twice the effort from another seed, on 25 random pairs whose surface mostly stays intact, ended over 0.1 eV lower for 8 of 129 structures and as much higher for 1 (by at most 1.2 eV, or 11% of that one's binding against free atoms). It found 6 forms that the first hadn't, and missed 3. With a denser mesh (and a metal one layer thicker) or a wider sheet, the binding per atom of 12 clusters of four against free atoms moved by at most 0.09 eV (2%). Heaped less flat moved by at most 0.11 eV (10% of its mean size), but for one case whose new search missed the lowest heap, by 2.0 eV."], "members": [{"member": "2 atoms", "r²SCAN+rVV10": 1.02, "PBEsol": 0.99, "rev-vdW-DF2": 0.96, "HSE06+D3(BJ)": 1.14}, {"member": "3 atoms", "r²SCAN+rVV10": 0.23, "PBEsol": 0.29, "rev-vdW-DF2": 0.23}, {"member": "6 atoms", "note": "Its own record lists doubts.", "r²SCAN+rVV10": 0.55, "PBEsol": 0.65, "rev-vdW-DF2": 0.62}], "agreement": {"margin": 0.05, "all methods": {"on_each_member's_sign": {"agree": 3, "disagree": 0}, "on_each_pair's_order": {"agree": 3, "disagree": 0}}, "PBEsol against r²SCAN+rVV10": {"on_each_member's_sign": {"agree": 3, "disagree": 0}, "on_each_pair's_order": {"agree": 3, "disagree": 0}, "mean_difference": 0.0433, "mean_absolute_difference_as_percent_of_the_mean_size": 10.6, "mean_absolute_difference_in_changes_between_members_as_percent_of_their_mean_size": 16.5}, "rev-vdW-DF2 against r²SCAN+rVV10": {"on_each_member's_sign": {"agree": 3, "disagree": 0}, "on_each_pair's_order": {"agree": 3, "disagree": 0}, "mean_difference": 0.00333, "mean_absolute_difference_as_percent_of_the_mean_size": 7.2, "mean_absolute_difference_in_changes_between_members_as_percent_of_their_mean_size": 16.5}}}, {"quantity": "energy per atom over the bulk metal, in eV", "methods_and_checks": ["Slab DFT in our DFT code, on the lowest flat and heaped clusters that a search with learned potentials and DFT found. Each semilocal method relaxed those, and any hybrid's or VASP's values are single points. A positive binding is a gain. One that breaks or much stretches a bond of the slab counts as reacted, and is used only where no other was found, or where most clusters react. A cluster is heaped if an atom sits on top of others, or stands over 1.2 Å above one and clearly further from the slab, so an upright one counts. Any other is called flat, and can be tilted, puckered or even three-dimensional. Either may be a saddle. This method missed our own marks against measurements. In r²SCAN+rVV10, dimers' binding on metals had a median error of 47% (0.09 eV; always guessing the measured median gives 34%), too strong in 6 of 14, with the right sign in 10 of 11 changes over 0.1 eV. Lone atoms' binding, nearly all on metals, had a median error of 26% (0.53 eV; always guessing the measured median gives 15%), too strong in 21 of 26, with the right sign in 48 of 62 changes over 0.1 eV. Whether the flat cluster of six is the lower gave the observed wetting in 50 of 59 pairs, and wrongly said 'wets' in 9 and 'does not wet' in 0, while guessing that metals alone are wetted gets 50. No nitride, silica or passivated face was among these. The search can miss a form's lowest cluster, and the slab, its mesh or a sheet's cell can be too small. A search of twice the effort from another seed, on 25 random pairs whose surface mostly stays intact, ended over 0.1 eV lower for 8 of 129 structures and as much higher for 1 (by at most 1.2 eV, or 11% of that one's binding against free atoms). It found 6 forms that the first hadn't, and missed 3. With a denser mesh (and a metal one layer thicker) or a wider sheet, the binding per atom of 12 clusters of four against free atoms moved by at most 0.09 eV (2%). Heaped less flat moved by at most 0.11 eV (10% of its mean size), but for one case whose new search missed the lowest heap, by 2.0 eV."], "members": [{"member": "2 atoms", "r²SCAN+rVV10": 0.7, "PBEsol": 0.64, "rev-vdW-DF2": 0.59}, {"member": "3 atoms", "r²SCAN+rVV10": 0.8, "PBEsol": 0.71, "rev-vdW-DF2": 0.67}, {"member": "4 atoms", "note": "Its flat form's atoms differ in height by 1.0 Å, so that form isn't a level layer. Its heaped form reaches 2.8 Å deeper than the flat one, into the surface or a hollow of it, and so isn't a mound on top. Its own record lists doubts.", "r²SCAN+rVV10": 0.68, "PBEsol": 0.57, "rev-vdW-DF2": 0.57}, {"member": "5 atoms", "note": "Its flat form's atoms differ in height by 1.3 Å, so that form isn't a level layer. Its own record lists doubts.", "r²SCAN+rVV10": 0.73, "PBEsol": 0.68, "rev-vdW-DF2": 0.61}, {"member": "6 atoms", "note": "Its own record lists doubts.", "r²SCAN+rVV10": 0.72, "PBEsol": 0.64, "rev-vdW-DF2": 0.59}], "agreement": {"margin": 0.04, "all methods": {"on_each_member's_sign": {"agree": 5, "disagree": 0}, "on_each_pair's_order": {"agree": 3, "disagree": 0, "too_close_to_tell": 7}}, "PBEsol against r²SCAN+rVV10": {"on_each_member's_sign": {"agree": 5, "disagree": 0}, "on_each_pair's_order": {"agree": 4, "disagree": 0, "too_close_to_tell": 6}, "mean_difference": -0.078, "mean_absolute_difference_as_percent_of_the_mean_size": 10.7, "mean_absolute_difference_in_changes_between_members_as_percent_of_their_mean_size": 55.6}, "rev-vdW-DF2 against r²SCAN+rVV10": {"on_each_member's_sign": {"agree": 5, "disagree": 0}, "on_each_pair's_order": {"agree": 4, "disagree": 0, "too_close_to_tell": 6}, "mean_difference": -0.12, "mean_absolute_difference_as_percent_of_the_mean_size": 16.5, "mean_absolute_difference_in_changes_between_members_as_percent_of_their_mean_size": 22.2}}}, {"quantity": "heaped less flat, for the whole cluster (positive if flat is lower), in eV", "methods_and_checks": ["Slab DFT in our DFT code, on the lowest flat and heaped clusters that a search with learned potentials and DFT found. Each semilocal method relaxed those, and any hybrid's or VASP's values are single points. A positive binding is a gain. One that breaks or much stretches a bond of the slab counts as reacted, and is used only where no other was found, or where most clusters react. A cluster is heaped if an atom sits on top of others, or stands over 1.2 Å above one and clearly further from the slab, so an upright one counts. Any other is called flat, and can be tilted, puckered or even three-dimensional. Either may be a saddle. This method missed our own marks against measurements. In r²SCAN+rVV10, dimers' binding on metals had a median error of 47% (0.09 eV; always guessing the measured median gives 34%), too strong in 6 of 14, with the right sign in 10 of 11 changes over 0.1 eV. Lone atoms' binding, nearly all on metals, had a median error of 26% (0.53 eV; always guessing the measured median gives 15%), too strong in 21 of 26, with the right sign in 48 of 62 changes over 0.1 eV. Whether the flat cluster of six is the lower gave the observed wetting in 50 of 59 pairs, and wrongly said 'wets' in 9 and 'does not wet' in 0, while guessing that metals alone are wetted gets 50. No nitride, silica or passivated face was among these. The search can miss a form's lowest cluster, and the slab, its mesh or a sheet's cell can be too small. A search of twice the effort from another seed, on 25 random pairs whose surface mostly stays intact, ended over 0.1 eV lower for 8 of 129 structures and as much higher for 1 (by at most 1.2 eV, or 11% of that one's binding against free atoms). It found 6 forms that the first hadn't, and missed 3. With a denser mesh (and a metal one layer thicker) or a wider sheet, the binding per atom of 12 clusters of four against free atoms moved by at most 0.09 eV (2%). Heaped less flat moved by at most 0.11 eV (10% of its mean size), but for one case whose new search missed the lowest heap, by 2.0 eV."], "members": [{"member": "3 atoms", "r²SCAN+rVV10": 1.41, "PBEsol": 1.49, "rev-vdW-DF2": 1.17}, {"member": "4 atoms", "note": "Its flat form's atoms differ in height by 1.0 Å, so that form isn't a level layer. Its heaped form reaches 2.8 Å deeper than the flat one, into the surface or a hollow of it, and so isn't a mound on top. Its own record lists doubts.", "r²SCAN+rVV10": -0.04, "PBEsol": -0.2, "rev-vdW-DF2": -0.02, "HSE06+D3(BJ)": -0.1}, {"member": "5 atoms", "note": "Its flat form's atoms differ in height by 1.3 Å, so that form isn't a level layer. Its own record lists doubts.", "r²SCAN+rVV10": 0.44, "PBEsol": 0.3, "rev-vdW-DF2": 0.38}, {"member": "6 atoms", "note": "Its own record lists doubts.", "r²SCAN+rVV10": 0.02, "PBEsol": 0.09, "rev-vdW-DF2": -0.13, "HSE06+D3(BJ)": 0.01}], "agreement": {"margin": 0.05, "all methods": {"on_each_member's_sign": {"agree": 2, "disagree": 1, "too_close_to_tell": 1}, "on_each_pair's_order": {"agree": 5, "disagree": 1}}, "PBEsol against r²SCAN+rVV10": {"on_each_member's_sign": {"agree": 2, "disagree": 0, "too_close_to_tell": 2}, "on_each_pair's_order": {"agree": 6, "disagree": 0}, "mean_difference": -0.0375, "mean_absolute_difference_as_percent_of_the_mean_size": 23.6, "mean_absolute_difference_in_changes_between_members_as_percent_of_their_mean_size": 19.5}, "rev-vdW-DF2 against r²SCAN+rVV10": {"on_each_member's_sign": {"agree": 2, "disagree": 0, "too_close_to_tell": 2}, "on_each_pair's_order": {"agree": 5, "disagree": 1}, "mean_difference": -0.107, "mean_absolute_difference_as_percent_of_the_mean_size": 24.6, "mean_absolute_difference_in_changes_between_members_as_percent_of_their_mean_size": 18.2}, "HSE06+D3(BJ) against r²SCAN+rVV10": {"on_each_member's_sign": {"agree": 0, "disagree": 0, "too_close_to_tell": 2}, "on_each_pair's_order": {"agree": 1, "disagree": 0}, "mean_difference": -0.035, "mean_absolute_difference_as_percent_of_the_mean_size": null, "mean_absolute_difference_in_changes_between_members_as_percent_of_their_mean_size": 83.3}}}]}